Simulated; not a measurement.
{"subject": "Segregation of Ti to the Σ11 (113)[1-10] symmetric tilt boundary of Cu (fcc)", "series": ["Guests at the Σ11 (113)[1-10] symmetric tilt boundary of Cu (fcc), in which the guest changes", "Ti at the grain boundaries of Cu (fcc), in which the boundary changes", "Ti at the Σ11 (113)[1-10] symmetric tilt boundary of fcc metals, in which the host changes"], "method": "Plane-wave PAW r²SCAN, at a cutoff of 450 eV, with no spin–orbit coupling, zero-point energy or entropy. The periodic cell has 176 sites and one guest for every 0.85 nm² of the boundary, 9.8 Å from its images. Its size is fixed, and its second boundary, whose atoms are held, is 12.0 Å away. The learned potential PET-MAD proposed forms at the boundary from 19 starts. r²SCAN relaxed 4 of those forms, mostly the likeliest to be lowest. The perfect crystal, in a cell of 108 sites, was searched likewise. The starts had the guest both on sites and in holes, and an atom that it replaces goes to the perfect crystal. A guest beside a vacancy wasn't tried, and a large one may lie lower there. Relaxations ran to 0.015 eV/Å, looser than the program's default, on 4 k-points with a Gaussian smearing of 0.25 eV. Each energy is a single point on 30 k-points, at a smearing of 0.15 eV, with a search for lower electronic states, extrapolated to no smearing. In those the program solves a few k-points and interpolates to the rest, which isn't its default, and the search's trials take a coarser mesh. The other cells' meshes are about as dense. The other methods are such single points on r²SCAN's lowest structures, scaled to their own volume of Cu: PBEsol (360 eV, lengths × 0.9964) and RPBE (360 eV, lengths × 1.0269). Neighbours are an element's atoms up to 1.25 times as far as its nearest. A segregation energy is a form's energy less that of the guest's lowest form in the perfect crystal, so a negative one means that the boundary binds it. Whether the guest would dissolve or precipitate isn't tested.", "known_errors": "In our tests on 14 cases in metals, twice the area moved the lowest segregation energy by 0.04 eV on average (6% of the mean size, and at most 0.20 eV), and the change in the work of separation by 0.05 eV on average (5% of the mean size, and at most 0.39 eV). Harder searches on other potentials found a form over 0.05 eV lower, in the bulk or at the boundary, in none of 40 random cases, and on the faces in 1 of 40.", "lab_check": "This sort missed its lab check, of segregation energies in metals. Differences between guests' enthalpies in one metal were off by 0.43 eV, or 139% of their measured size. The median of three of our higher-energy boundaries stood for a polycrystal. Ours is the lowest site's energy at 0 K, while a measurement is made hot, and averages over many sites.", "clean_boundary": {"method": "r²SCAN", "crystal": "fcc", "sigma": 11, "disorientation_deg": 50.48, "energy_J_m2": 0.348, "excess_volume_A": 0.14, "work_of_separation_J_m2": 3.36, "roomiest_hole_radius_A": 1.92, "roomiest_hole_radius_in_the_bulk_A": 1.79, "repeat_in_coincidence_cells": 1, "found_by": "A search of 2,376 trials on interatomic potentials, ranked by the learned PET-MAD, varied the grains' slide, the boundary's number of atoms and its repeat, at the crystal's composition. r²SCAN relaxed the lowest candidates, and this is the lowest of those that ended soundly, or the simplest that ties with it."}, "in_the_perfect_crystal": [{"form": "in place of Cu", "r²SCAN": {"site_without_the_guest": {"neighbours": "12 Cu at a mean 2.53 Å", "Voronoi_volume_A3": 11.4}, "guest_to_neighbours_A": {"Cu": [2.57, 2.57, 2.57, 2.57, 2.57, 2.57, 2.57, 2.57, 2.57, 2.57, 2.57, 2.57]}, "guest_Voronoi_volume_A3": 12.0, "largest_move_of_the_host_A": 0.04, "guest_Bader_charge_e": 1.39, "guest_Hirshfeld_moment_muB": 0.0}, "PBEsol": {"guest_Hirshfeld_moment_muB": 0.0}, "RPBE": {"guest_Hirshfeld_moment_muB": 0.0}}], "at_the_boundary": [{"form": "in place of Cu, on the plane (the roomiest site)", "such_places_per_nm2": 9.43, "r²SCAN": {"site_without_the_guest": {"neighbours": "12 Cu at a mean 2.57 Å", "Voronoi_volume_A3": 12.1}, "guest_to_neighbours_A": {"Cu": [2.57, 2.57, 2.57, 2.57, 2.6, 2.6, 2.6, 2.6, 2.67, 2.67, 2.67, 2.67]}, "guest_Voronoi_volume_A3": 12.8, "largest_move_of_the_host_A": 0.08, "guest_Bader_charge_e": 1.4, "guest_Hirshfeld_moment_muB": 0.0, "segregation_energy_eV": -0.17}, "PBEsol": {"guest_Hirshfeld_moment_muB": 0.0}, "RPBE": {"guest_Hirshfeld_moment_muB": 0.0}}, {"form": "in place of Cu, 2.2 Å from the plane", "such_places_per_nm2": 18.87, "r²SCAN": {"site_without_the_guest": {"neighbours": "12 Cu at a mean 2.53 Å", "Voronoi_volume_A3": 11.5}, "guest_to_neighbours_A": {"Cu": [2.53, 2.56, 2.56, 2.56, 2.56, 2.58, 2.59, 2.59, 2.59, 2.6, 2.6, 2.6]}, "guest_Voronoi_volume_A3": 12.1, "largest_move_of_the_host_A": 0.07, "guest_Bader_charge_e": 1.38, "guest_Hirshfeld_moment_muB": 0.0, "segregation_energy_eV": -0.07}}, {"form": "in place of Cu, 1.2 Å from the plane", "such_places_per_nm2": 18.87, "r²SCAN": {"site_without_the_guest": {"neighbours": "11 Cu at a mean 2.52 Å", "Voronoi_volume_A3": 11.8}, "guest_to_neighbours_A": {"Cu": [2.43, 2.57, 2.57, 2.57, 2.58, 2.58, 2.59, 2.6, 2.6, 2.62, 2.62]}, "guest_Voronoi_volume_A3": 12.6, "largest_move_of_the_host_A": 0.12, "guest_Bader_charge_e": 1.38, "guest_Hirshfeld_moment_muB": 0.0, "segregation_energy_eV": -0.05}}, {"form": "in place of Cu, 3.3 Å from the plane (the tightest site)", "such_places_per_nm2": 18.87, "r²SCAN": {"site_without_the_guest": {"neighbours": "12 Cu at a mean 2.52 Å", "Voronoi_volume_A3": 11.4}, "guest_to_neighbours_A": {"Cu": [2.55, 2.55, 2.56, 2.56, 2.56, 2.57, 2.57, 2.58, 2.58, 2.58, 2.58, 2.58]}, "guest_Voronoi_volume_A3": 12.0, "largest_move_of_the_host_A": 0.08, "guest_Bader_charge_e": 1.38, "guest_Hirshfeld_moment_muB": 0.0, "segregation_energy_eV": -0.01}}], "lowest_form": {"segregation_energy_eV": {"r²SCAN": -0.17, "PBEsol": -0.18, "RPBE": -0.14}, "agreement": "The methods agree on the sign. In r²SCAN, PBEsol and RPBE the boundary binds the guest. They span 0.04 eV, or 22% of the largest."}, "cohesion": {"method": "The cell is parted at the weakest cut that was found for the clean boundary (others may be as weak) by 13 Å of vacuum, with a dipole correction, and relaxed. The change in the work of separation is the guest's energy on the faces less that in its lowest form at the boundary (Rice and Wang's measure), so a positive one strengthens it and a negative one embrittles it. This is ideal brittle parting, with no plasticity, and it matters only as far as the guest gathers there. r²SCAN relaxed 3 of the potential's forms on the faces.", "lab_check": "This sort passed its lab check, of the sign of a guest's effect on cohesion in metals. Most of those measurements are loose, and the size of the change is unchecked.", "with_the_guest_in_its_lowest_form_on_or_just_under_either_face": {"form": "in place of Cu, 2.0 Å beneath the outermost plane of a face", "r²SCAN": {"site_without_the_guest": {"neighbours": "12 Cu at a mean 2.52 Å", "Voronoi_volume_A3": 11.3}, "guest_to_neighbours_A": {"Cu": [2.47, 2.48, 2.55, 2.55, 2.58, 2.58, 2.58, 2.58, 2.59, 2.59, 2.6, 2.61]}, "guest_Voronoi_volume_A3": 11.9, "largest_move_of_the_host_A": 0.11, "guest_Bader_charge_e": 1.38, "guest_Hirshfeld_moment_muB": 0.0, "change_in_work_function_eV": -0.07, "segregation_energy_eV": -0.21}, "PBEsol": {"guest_Hirshfeld_moment_muB": 0.0}, "RPBE": {"guest_Hirshfeld_moment_muB": 0.0}, "change_in_work_of_separation_eV_per_guest": {"r²SCAN": -0.04, "PBEsol": -0.03, "RPBE": -0.06}, "at_this_coverage": {"r²SCAN": {"J_m2": -0.01, "percent_of_the_clean_work": -0.2}}, "agreement": "In RPBE it lowers the work of separation of the boundary. In r²SCAN and PBEsol the value is within 0.05 eV of zero. They span 0.03 eV, or 50% of the largest."}, "with_the_guest_left_where_that_cut_finds_it": {"form": "in place of Cu, 0.2 Å beyond the outermost plane of a face", "r²SCAN": {"site_without_the_guest": {"neighbours": "7 Cu at a mean 2.48 Å"}, "guest_to_neighbours_A": {"Cu": [2.52, 2.6, 2.6, 2.61, 2.62, 2.66, 2.67]}, "largest_move_of_the_host_A": 0.11, "guest_Bader_charge_e": 1.17, "guest_Hirshfeld_moment_muB": 1.44, "change_in_work_function_eV": -0.25, "segregation_energy_eV": 0.29}, "PBEsol": {"guest_Hirshfeld_moment_muB": 0.9}, "RPBE": {"guest_Hirshfeld_moment_muB": 1.31}, "change_in_work_of_separation_eV_per_guest": {"r²SCAN": 0.47, "PBEsol": 0.67, "RPBE": 0.76}, "at_this_coverage": {"r²SCAN": {"J_m2": 0.09, "percent_of_the_clean_work": 2.6}}, "agreement": "The methods agree on the sign. In r²SCAN, PBEsol and RPBE it raises the work of this parting, which isn't the easiest. They span 0.29 eV, or 38% of the largest."}}, "structure": {"about": "The lowest form at the boundary, relaxed in r²SCAN, in Å, from the guest outwards. The boundary is normal to z.", "cell": [[5.057, -8.386, 0.0], [5.057, 8.386, 0.0], [0.0, 0.0, 24.006]], "atoms": "Ti 0.00 0.00 0.00; Cu -2.57 0.11 0.00; Cu 0.00 -2.26 1.22; Cu 0.00 -2.26 -1.23; Cu 2.57 0.11 0.00; Cu 1.27 -0.29 -2.25; Cu 1.28 -0.29 2.24; Cu -1.28 -0.28 2.25; Cu -1.29 -0.28 -2.24; Cu 1.27 2.01 -1.20; Cu 1.28 2.01 1.20; Cu -1.28 2.01 1.20; Cu -1.28 2.01 -1.20; Cu 2.51 -2.18 -1.19; Cu -2.51 -2.18 1.19; Cu 2.52 -2.18 1.19; Cu -2.52 -2.18 -1.19; Cu -0.01 1.63 -3.32; Cu 0.00 1.63 3.32; Cu 1.26 -4.13 0.00; Cu -1.26 -4.13 0.00; Cu 3.79 -0.28 -2.22; Cu 3.80 -0.28 2.21; Cu 1.25 -2.57 -3.35; Cu 1.26 -2.57 3.35; Cu -3.80 -0.28 2.22; Cu -1.26 -2.57 3.35; Cu -1.27 -2.57 -3.35; Cu -3.81 -0.28 -2.21; Cu -0.01 -0.65 4.39; Cu -0.01 -0.65 -4.40; Cu 3.79 2.00 -1.20; Cu -3.80 2.00 1.20; Cu 3.80 2.00 1.20; Cu 1.27 4.28 0.00; Cu -3.81 2.00 -1.20; Cu -1.27 4.28 0.00; Cu 2.53 1.63 -3.34; Cu 2.53 1.63 3.34; Cu -2.54 1.63 3.34; Cu -0.01 3.92 -2.20; Cu 0.00 3.92 2.20; Cu -2.54 1.63 -3.34; Cu 0.00 -4.50 2.24; Cu -0.01 -4.50 -2.24; Cu 2.53 -0.66 -4.41; Cu 2.53 -0.66 4.40; Cu -2.54 -0.66 4.40; Cu -2.55 -0.66 -4.40; Cu 2.53 3.93 -2.21; Cu 2.54 3.93 2.21; Cu -2.54 3.93 2.21; Cu -2.54 3.93 -2.21; Cu 1.25 1.25 -5.48; Cu 1.26 1.25 5.48; Cu -1.27 1.25 5.48; Cu -1.28 1.25 -5.48; Cu 1.25 3.54 -4.37; Cu 1.26 3.54 4.37; Cu -1.27 3.54 4.37; Cu -1.27 3.54 -4.38; Cu -0.01 -2.95 5.49; Cu -0.01 -2.95 -5.49; Cu -0.01 6.19 -1.19; Cu 0.00 6.19 1.20; Cu 1.26 -4.85 4.39; Cu 1.26 -4.85 -4.39; Cu -1.27 -4.85 4.39; Cu -1.28 -4.85 -4.39; Cu 2.52 -2.95 -5.48; Cu 2.52 -2.95 5.48; Cu -2.54 -2.95 5.48; Cu -2.54 -2.95 -5.48; Cu 1.25 -1.04 6.54; Cu 1.25 -1.04 -6.54; Cu -1.28 -1.04 6.54; Cu -1.28 -1.04 -6.54; Cu 3.78 1.24 -5.48; Cu 3.78 1.25 5.48; Cu -3.80 1.24 5.48; Cu -3.81 1.24 -5.48; Cu 1.26 5.82 -3.33; Cu -1.27 5.82 3.33; Cu 1.26 5.82 3.33; Cu -1.27 5.82 -3.33; Cu -0.01 3.15 6.53; Cu -0.02 3.15 -6.53; Cu 0.00 -6.77 3.34; Cu -0.01 -6.77 -3.34; Cu 3.79 -1.04 6.55; Cu 3.78 -1.04 -6.55; Cu -3.81 -1.04 6.55; Cu -3.81 -1.04 -6.55; Cu 2.51 3.15 -6.54; Cu 2.51 3.15 6.54; Cu -0.02 0.86 7.64; Cu -0.02 0.86 -7.64; Cu -2.54 3.15 6.54; Cu -2.54 3.15 -6.54; Cu -0.01 5.43 5.48; Cu -0.01 5.43 -5.48; Cu 2.51 0.86 -7.63; Cu 2.51 0.86 7.63; Cu -2.54 0.86 7.63; Cu -2.55 0.86 -7.64; Cu 0.00 -8.31 0.00; Cu -0.01 -5.24 6.54; Cu -0.02 -5.24 -6.54; Cu 1.25 -3.34 7.64; Cu 1.25 -3.34 -7.64; Cu -1.28 -3.34 7.64; Cu -1.28 -3.34 -7.64; Cu -0.02 -1.42 8.68; Cu -0.02 -1.42 -8.68; Cu -0.01 7.72 -4.39; Cu -0.01 7.72 4.39; Cu 2.51 -1.42 -8.68; Cu 2.51 -1.43 8.68; Cu -2.55 -1.43 8.68; Cu -2.55 -1.43 -8.68; Cu 1.24 2.77 -8.68; Cu 1.24 2.77 8.68; Cu -1.28 2.77 8.68; Cu -1.29 2.77 -8.68; Cu 1.24 5.05 -7.63; Cu 1.25 5.05 7.63; Cu -1.28 5.05 7.63; Cu -1.28 5.05 -7.64; Cu 1.24 0.48 9.80; Cu 1.24 0.48 -9.80; Cu -1.29 0.48 9.80; Cu -1.29 0.48 -9.80; Cu 1.25 -5.62 8.68; Cu 1.24 -5.62 -8.68; Cu -1.29 -5.62 8.68; Cu -1.29 -5.62 -8.68; Cu -0.02 -3.72 9.80; Cu -0.02 -3.72 -9.80; Cu 3.77 0.48 9.80; Cu 3.77 0.48 -9.80; Cu -3.82 0.48 9.80; Cu -3.82 0.48 -9.80; Cu -0.02 -7.53 7.64; Cu -0.02 -7.53 -7.64; Cu 2.50 -3.72 9.80; Cu 2.50 -3.72 -9.80; Cu -2.55 -3.72 9.80; Cu -2.55 -3.72 -9.80; Cu -0.02 4.67 9.80; Cu -0.02 4.67 -9.80; Cu 1.24 -1.80 10.81; Cu 1.24 -1.80 -10.81; Cu -1.29 -1.80 10.81; Cu -1.29 -1.80 -10.81; Cu -0.03 2.39 10.81; Cu -0.03 2.39 -10.81; Cu -0.02 6.96 8.69; Cu -0.02 6.96 -8.69; Cu 2.50 2.39 10.81; Cu 2.50 2.39 -10.81; Cu -2.56 2.39 10.81; Cu -2.56 2.39 -10.81; Cu 3.77 -1.80 10.81; Cu 3.77 -1.80 -10.81; Cu -3.82 -1.80 10.81; Cu -3.82 -1.80 -10.81; Cu -0.03 0.12 12.00; Cu 2.50 0.12 12.00; Cu -2.56 0.12 12.00; Cu -0.03 -5.99 10.81; Cu -0.03 -5.99 -10.81; Cu 1.24 -4.07 12.00; Cu -1.29 -4.07 12.00; Cu 1.24 4.31 12.00; Cu -1.29 4.31 12.00; Cu -0.03 -8.27 12.00"}, "run_times": ["relaxations with the learned potential PET-MAD, which propose the guest's sites, 3 runs (108 to 176 atoms): 96 to 453 s each on 16 vCPUs (AMD EPYC).", "r²SCAN relaxation, 5 runs (108 to 176 atoms): 95 to 452 s each on 8 vCPUs (AMD EPYC).", "r²SCAN single point, with a search for lower electronic states, in the DFT code, 3 runs (108 to 176 atoms): 354 to 761 s each on 16 vCPUs (AMD EPYC).", "PBEsol stresses of the perfect crystal, for its lattice, in the DFT code (1 atoms): 4 s on 16 vCPUs (AMD EPYC).", "PBEsol single point, with a search for lower electronic states, in the DFT code, 2 runs (108 atoms): 319 to 601 s each on 8 vCPUs (AMD EPYC).", "RPBE stresses of the perfect crystal, for its lattice, in the DFT code (1 atoms): 5 s on 16 vCPUs (AMD EPYC).", "RPBE single point, with a search for lower electronic states, in the DFT code, 2 runs (108 atoms): 466 to 1,300 s each on 8 vCPUs (AMD EPYC).", "r²SCAN relaxation, 6 runs (176 atoms): 170 to 577 s each on 16 vCPUs (AMD EPYC).", "r²SCAN single point, with a search for lower electronic states, in the DFT code, 2 runs (176 atoms): 49 to 83 s each on one H100.", "r²SCAN single point, with a search for lower electronic states, in the DFT code, 5 runs (176 atoms): 35 to 52 s each on one H200.", "PBEsol single point, with a search for lower electronic states, in the DFT code, 4 runs (176 atoms): 30 to 35 s each on one H200.", "PBEsol single point, with a search for lower electronic states, in the DFT code (176 atoms): 531 s on 16 vCPUs (AMD EPYC).", "RPBE single point, with a search for lower electronic states, in the DFT code (176 atoms): 39 s on one H100.", "RPBE single point, with a search for lower electronic states, in the DFT code (176 atoms): 399 s on 16 vCPUs (AMD EPYC).", "r²SCAN relaxation, 3 runs (176 atoms): 12 to 25 s each on one H200.", "r²SCAN relaxation (176 atoms): 30 s on one H100.", "RPBE single point, with a search for lower electronic states, in the DFT code, 3 runs (176 atoms): 33 to 96 s each on one H200."]}